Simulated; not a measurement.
{"film": "amorphous In–Ga–Zn oxide (In:Ga:Zn = 1:3:6)", "defect": "one added F", "series": "Added F atoms in amorphous In–Ga–Zn oxide (In:Ga:Zn = 1:3:6), from site to site", "method": "Plane-wave PAW DFT in our DFT code, at the one k-point (¼, ¼, ¼) and at the film's own fixed lattice. r²SCAN found the structures, with the middle of a smooth cutoff at 330 eV in the searches and then at 540 eV. HSE06, DD-PBE0 and HISS are single points at those structures, at 510 eV. DD-PBE0 has 1/ε∞ = 0.288 of exact exchange, by the film's calculated ε∞, and HISS is a double range-separated hybrid. An even number of electrons was relaxed without spin, and then tested for a lower magnetic state in r²SCAN, but not in the hybrids. \"HSE06, relaxed\" is no single point, but has each structure converged again in HSE06. At each charge DFT relaxed starting structures about the site. Where a first round of those gave a form of the wanted sort, with an even number of electrons, a learned potential proposed more. The lowest form of that sort was taken, which needn't be the lowest in the cell. Where hops were searched, it then settled, step by step, into any lower minimum that it reaches with its charge kept, either over less than 0.2 eV or, if that minimum is no hop away, by a way no higher than its lowest hop. The film wasn't annealed about it. Only the ion F⁻ was searched, between the film's atoms or in the place of an O that it pushes out. The first starts lay within about 3.5 Å of the chosen O, and were followed wherever they relaxed to. A hop moves the defect by over 1.5 Å, or changes which anions are bonded to each other. It keeps its charge all the way, and in r²SCAN has a barrier back of at least 0.15 eV. Ways on which the charge leaves for a band weren't aimed at, and don't count. A move of under 2.5 Å counts only if the ion both loses a metal and gains one. Changing places with an O was hardly searched. A hop may only cross the void that it's in, and leaving that can take several times as much, so the lowest doesn't show how mobile it is. A hop's barrier is r²SCAN's highest saddle over the start, with no zero-point energy or correction for images. Where it has several, those within 0.1 eV of that one were tested too, and some lower ones, as where its prefactor is large. Its rate adds the waiting time over any of them that lengthens the wait by a quarter or more in some method. An untested one may still be the slowest. A rate is along that one way, and counts no time in any minimum but the start. A hop's end may fall further. A single hop may be undone, so these aren't the activation energies of diffusion. Climbing-image nudged elastic bands (NEBs) ran towards the likeliest neighbouring minima. A saddle was sought at each hump, and any that converged was relaxed down both sides, until saddles, or NEBs with no hump, joined the two ends, or a few rounds had run. The lowest hops found are given, with each sort of end in turn. Rates are from harmonic transition-state theory with quantum modes and no thermal expansion, times Skodje and Truhlar's tunnelling factor for a parabolic barrier. A prefactor is one saddle's rate divided by exp(−barrier/kT), so it includes the zero-point energy, which the barrier leaves out. Every method's rate has r²SCAN's prefactor, in which any other mode within 15 cm⁻¹ of zero counts as 15. The modes are the whole cell's, at the lower cutoff. Structures and charges are r²SCAN's. A way that was still unjoined after a few rounds of NEBs was dropped, unless those put it under every joined hop, in which case more were run. In, Ga and Zn count as bonded to O, F or N within 2.65, 2.35 and 2.5 Å, and to Cl within 0.35 more. Two anions are bonded within 2.1 Å, or 2.3 with Cl. A metal's count of O leaves out an added O₂. Its bond to O is broken or made if it passes that length by 0.15 Å on both sides.", "film's_making": "The film is modelled by 8 cubic, periodic and stoichiometric cells of 154 atoms, with no surface and no hydrogen of their own. A learned potential cooled each from a melt, at 10 K/ps from 1,900 to 700 K, at no pressure. r²SCAN relaxed the cells to zero pressure, though a cube keeps a shear stress of about 1 GPa, and aged them: it put a vacancy (neutral, and +2) or a proton at each O, or a hydride beside each metal atom, relaxed, undid that and relaxed again, and kept any form that was over 0.04 eV lower with no O–O or metal–metal bond. A wider search can still find lower ones. A sputtered or ALD film isn't made so, and its structure may differ.", "known_errors": "At 14 sites of seven such defects in two compositions, r²SCAN's search was repeated with about twice the starts and paths. Two, of F and Cl in an O's place, found lower starts and hadn't ended. Of the others' 14 lowest barriers, eight stayed within 0.05 eV, and six fell, by 3 to 23%, so a lower hop is often missed. Converged again in cells four times as large, in r²SCAN at the lower cutoff, 13 barriers moved by 0.06 eV (root mean square; 4% of their mean), and one of them by about 20%. Another, which moves 26 atoms, didn't converge there. At the same structures, 94 r²SCAN barriers, none of them O₂'s, differed in VASP by 0.05 eV (root mean square; 4% of their mean), and the oxide ion's by 9%. Against the RPA at the same structures, 131 barriers of F, Cl, N₂ and the oxide ion differed by 8% in r²SCAN, 4% in HSE06, 5% in DD-PBE0 and 14% in HISS (root mean squares, over their mean of 1.3 eV). These defects' prefactors weren't tested, and nor was the harmonic approximation.", "lab_check": "We know of no measured barrier or rate that is surely this defect's, so these values are unchecked.", "cell": {"atoms": "In7 Ga21 Zn42 O84", "side_Å": 12.47, "film's_density_g/cm³": 5.44}, "site": "cell 4, site 108, an O that was chosen at random, apart from its cell's others", "charges": [{"charge": "−1", "start": {"it_is": "a fluoride ion", "its_anions": [{"atom": "F", "its_metals_(and_how_many_O_each_has)": "Ga at 1.95 Å (4 O), Zn at 2.02 Å (4 O)", "Bader_charge_e": -0.79}]}, "search": "21 relaxations at neighbouring places, 13 NEBs and 15 saddles, some of which may be the same", "hops": [{"hop": "F moves to another place", "its_move_Å": 1.68, "its_metals": {"kept": "Zn", "lost": "Ga", "gained": "InZn"}, "saddles_on_the_way": 1, "film's_change": {"furthest_move": "F by 1.68 Å", "move_over_0.5_Å": "1 F, 2 O and 1 Zn", "bonds_broken": "1 Ga–O and 1 Zn–O", "bonds_made": "1 In–O and 2 Zn–O"}, "saddle": {"its_unstable_mode_moves_most": "F", "its_anions": [{"atom": "F", "its_metals_(and_how_many_O_each_has)": "Zn at 2.02 Å (3 O), Ga at 2.30 Å (4 O), In at 2.44 Å (5 O)", "Bader_charge_e": -0.81}], "atoms_within_3.5_Å_of_the_moving_F_xyz": "F 0.00 0.00 0.00; Zn 1.75 0.24 -0.99; Ga -0.83 -1.00 -1.90; In -0.57 2.32 -0.49; O -1.60 0.70 -1.98; O 1.01 1.93 -1.67; O 1.01 -1.03 -2.36; O -1.84 -2.11 -0.82; O -1.77 2.34 1.19; Zn -2.83 0.82 1.45; O 3.20 1.01 0.06; Zn 2.35 2.15 1.29; O 2.92 -1.82 -0.13", "imaginary_wavenumber_cm⁻¹": 76}, "end": {"it_is": "a fluoride ion", "its_anions": [{"atom": "F", "its_metals_(and_how_many_O_each_has)": "Zn at 2.11 Å (3 O), Zn at 2.15 Å (3 O), In at 2.25 Å (5 O)", "Bader_charge_e": -0.8}]}, "end_over_the_start_eV": {"r²SCAN": -0.01, "HSE06": 0.0, "DD-PBE0": -0.01, "HISS": -0.05, "HSE06, relaxed": 0.01}, "barrier_eV": {"r²SCAN": 0.22, "HSE06": 0.25, "DD-PBE0": 0.25, "HISS": 0.26, "HSE06, relaxed": 0.25}, "barrier's_range_across_methods": {"eV": 0.04, "percent_of_their_mean": 15}, "zero-point_change_eV": -0.02, "rates": {"100 °C": {"prefactor_THz": 20.0, "log10_of_the_rate_per_second": {"r²SCAN": 10.3, "HSE06": 9.9, "DD-PBE0": 9.9, "HISS": 9.8, "HSE06, relaxed": 10.0}, "range_in_decades": 0.5}, "250 °C": {"prefactor_THz": 21.0, "log10_of_the_rate_per_second": {"r²SCAN": 11.2, "HSE06": 10.9, "DD-PBE0": 10.9, "HISS": 10.8, "HSE06, relaxed": 10.9}, "range_in_decades": 0.3}, "400 °C": {"prefactor_THz": 21.0, "log10_of_the_rate_per_second": {"r²SCAN": 11.7, "HSE06": 11.4, "DD-PBE0": 11.4, "HISS": 11.4, "HSE06, relaxed": 11.5}, "range_in_decades": 0.3}}}, {"hop": "F moves to another place", "its_move_Å": 2.28, "its_metals": {"kept": "none", "lost": "GaZn", "gained": "Zn2"}, "saddles_on_the_way": 1, "film's_change": {"furthest_move": "F by 2.28 Å", "move_over_0.5_Å": "1 F and 2 Zn", "bonds_broken": "2 Zn–O"}, "saddle": {"its_unstable_mode_moves_most": "F", "its_anions": [{"atom": "F", "its_metals_(and_how_many_O_each_has)": "Zn at 1.89 Å (3 O)", "Bader_charge_e": -0.8}], "atoms_within_3.5_Å_of_the_moving_F_xyz": "F 0.00 0.00 0.00; Zn -1.26 -1.16 -0.81; Zn 2.62 -0.77 0.20; O 2.34 0.38 -1.41; O 0.07 -2.06 -1.96; O 1.74 -2.25 1.14; Zn 1.25 2.05 -1.95; Zn 0.63 -3.02 -0.37; O -0.88 -0.90 2.88; O -2.65 -0.07 -1.73; O -2.62 -1.71 0.53; In 1.51 -0.77 -2.89; O 0.14 0.91 -3.29; Zn 0.89 -1.67 2.87", "imaginary_wavenumber_cm⁻¹": 74}, "end": {"it_is": "a fluoride ion", "its_anions": [{"atom": "F", "its_metals_(and_how_many_O_each_has)": "Zn at 1.98 Å (3 O), Zn at 2.03 Å (3 O)", "Bader_charge_e": -0.79}]}, "end_over_the_start_eV": {"r²SCAN": 0.78, "HSE06": 0.79, "DD-PBE0": 0.82, "HISS": 0.79, "HSE06, relaxed": 0.79}, "barrier_eV": {"r²SCAN": 0.96, "HSE06": 0.93, "DD-PBE0": 0.96, "HISS": 0.99, "HSE06, relaxed": 0.94}, "barrier's_range_across_methods": {"eV": 0.05, "percent_of_their_mean": 5}, "zero-point_change_eV": -0.04, "rates": {"100 °C": {"prefactor_THz": 170.0, "log10_of_the_rate_per_second": {"r²SCAN": 1.3, "HSE06": 1.6, "DD-PBE0": 1.2, "HISS": 0.9, "HSE06, relaxed": 1.6}, "range_in_decades": 0.7}, "250 °C": {"prefactor_THz": 170.0, "log10_of_the_rate_per_second": {"r²SCAN": 5.0, "HSE06": 5.2, "DD-PBE0": 5.0, "HISS": 4.7, "HSE06, relaxed": 5.2}, "range_in_decades": 0.5}, "400 °C": {"prefactor_THz": 170.0, "log10_of_the_rate_per_second": {"r²SCAN": 7.1, "HSE06": 7.2, "DD-PBE0": 7.0, "HISS": 6.9, "HSE06, relaxed": 7.2}, "range_in_decades": 0.4}}}], "barriers_of_the_other_hops_that_were_found,_in_r²SCAN_at_the_lower_cutoff_eV": [1.05, 1.84, 2.46]}], "note_on_the_runs": "A run of rough relaxations has up to four, with the time of all and the steps of the longest.", "run_times": ["rough r²SCAN relaxations of a search, in our DFT code, 6 runs (155 atoms): 246 to 1,625 s each on 4 vCPUs (AMD EPYC, Intel Xeon).", "rough r²SCAN bands, with their saddles and descents, in our DFT code, 13 runs (155 atoms): 670 to 4,571 s each on 4 vCPUs (AMD EPYC, Intel Xeon).", "r²SCAN saddle search and single point, in our DFT code, 2 runs (155 atoms): 265 to 343 s each on 8 vCPUs (AMD EPYC, Intel Xeon).", "single points in HSE06, DD-PBE0, HISS, with the search for lower states, in our DFT code, 4 runs (155 atoms): 38 to 46 s each on one H100.", "HSE06 saddle search and single point, in our DFT code, 2 runs (155 atoms): 32 to 48 s each on one H100.", "r²SCAN relaxation and single point, in our DFT code, 2 runs (155 atoms): 221 to 222 s each on 8 vCPUs (AMD EPYC).", "HSE06 relaxation and single point, in our DFT code, 2 runs (155 atoms): 25 to 26 s each on one H100.", "the whole cell's rough r²SCAN force constants, by finite differences, in our DFT code, 3 runs (155 atoms): 166 to 194 s each on one H100."]}